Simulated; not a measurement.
{"property": "how strain changes a point defect's energies", "host": "diamond", "formula": "C", "defect": "Nb on a site of C", "symbol": "Nb_C", "method": "Plane-wave PAW DFT, in a supercell of 256 sites with one k-point away from Γ, Gaussian smearing of 0.01 eV and no symmetry, at 0 K and without vibrations, dispersion or spin–orbit coupling. Each charge starts from its own lowest site, structure and spin, which a search of many sites, rebonded shapes and random moves had found in r²SCAN and HSE06, without strain. HSE06 relaxed the atoms to 0.005 eV/Å without strain, and to 0.01 at each strain of the series. DD-r²SCAN and r²SCAN each moved the atoms again, without strain. Each method has its own lattice and elastic constants, and its cutoff's middle is 390 eV in HSE06, 450 eV in DD-r²SCAN and 450 eV in r²SCAN. DD-r²SCAN is a dielectric-dependent global hybrid on r²SCAN, whose 17.3% of exact exchange is the inverse of r²SCAN's optical permittivity. G₀W₀ gives only the slope of the host's gap, on r²SCAN's orbitals and lattice and among 6×6×6 k-points. Each relaxed cell was searched for lower electronic states, with an open shell's net spin held. A strained one starts from the unstrained structure and magnetic order, so another form may come lower under strain. Dipoles come from the stress less the perfect supercell's, averaged over the defect's own symmetry. Charged formation energies have Kumagai and Oba's correction, with r²SCAN's static permittivity and its slope in the strain. Their dipoles take the band edge's own slope, in place of the program's estimated offset.", "known_error": "Against measurements, and as a share of their mean size, HSE06 missed the volumes of 12 dopants in Si, Ge, GaAs and diamond by 20% on average, the pressure shifts of 16 levels in Si, Ge, GaAs and InP by 19%, and the traceless dipoles of 6 defects in Si and diamond by 26%, with every clear sign right. Most of those levels' shifts are largely the band's own. No other host was checked, and so no oxide or nitride.", "definitions": "Strain and stress are positive in tension. The conventional cell's a lies along x and its b in the plane of x and y, and tensors are listed as xx, yy, zz, yz, xz and xy. The elastic dipole is minus the formation energy's slope in the strain, with the atoms' chemical potentials fixed. The relaxation volume is that energy's slope in the pressure, where 1 Å³ is 6.24 meV/GPa. It's the crystal's change of volume at a fixed number of sites. An atom's listed neighbours are only its nearest, and may leave out bonds that are over about a tenth longer. A charged defect's values depend on where its electrons go, and have the Fermi level tied to the valence band's top unless they name the conduction band. Where a strain splits either edge, dipoles and slopes take its mean, while the series takes the highest valence state and the lowest conduction one. Under biaxial strain the crystal is a film on the named plane with a free face, and under uniaxial stress a bar along the named direction with free sides, both by linear elasticity. Slopes are for the printed orientation under each equivalent plane or direction. The series takes at each sign the one that lowers the energy most, as if the defect could turn. Each charge is oriented and turned by itself, so the difference of two charges' printed slopes needn't be a level's.", "notes": [], "host_crystal": {"space_group": "Fd-3m", "a_b_c_Å": {"HSE06": [3.545, 3.545, 3.545], "DD-r²SCAN": [3.546, 3.546, 3.546], "r²SCAN": [3.56, 3.56, 3.56]}, "volume_per_atom_Å3": {"HSE06": 5.57, "DD-r²SCAN": 5.57, "r²SCAN": 5.64}, "bulk_modulus_GPa": {"HSE06": 471, "DD-r²SCAN": 471, "r²SCAN": 451}, "elastic_constants_in_HSE06_GPa": {"C11": 1138, "C12": 137, "C44": 609}, "band_gap_eV": {"HSE06": 5.33, "DD-r²SCAN": 5.62, "r²SCAN": 4.36}, "gap_under_pressure_meV_per_GPa": {"HSE06": 5.3, "DD-r²SCAN": 5.4, "r²SCAN": 5.1, "G₀W₀": 6.2}, "dipole_to_add_per_unit_charge_for_the_conduction_band_in_HSE06_eV": [2.5, 2.5, 2.5, 0.0, 0.0, 0.0]}, "states": [{"charge": 1, "net_spin_μB": 0, "structure_in_HSE06": {"point_group_within_0.04_Å": "3m", "in_words": "One Nb has 3 C at 1.83 Å, 4 C at 2.11 to 2.18 Å and 3 C at 2.52 Å, and lies 0.52 Å from a site of C, which in the perfect crystal has 4 neighbours at a mean 1.53 Å. The host's other largest moves are C by 0.39 Å, C by 0.39 Å and C by 0.39 Å.", "nearest_atoms_Å": ["Nb 0.00 0.00 0.00", "C -0.76 0.76 -1.49", "C -0.76 -1.49 0.76", "C 1.49 0.76 0.76", "C 1.22 -1.22 -1.22", "C -1.52 -0.35 1.52", "C 0.35 1.52 1.52", "C -1.52 1.52 -0.35", "C -0.57 0.57 2.38", "C -2.38 0.57 0.57", "C -0.57 2.38 0.57"]}, "Bader_charges_and_volumes_in_HSE06": "Nb +1.83 e and 8.9 Å³", "elastic_dipole_eV": {"HSE06": [42.1, 42.1, 42.1, -11.5, 11.5, 11.5], "DD-r²SCAN": [42.9, 42.9, 42.9, -11.6, 11.6, 11.6], "r²SCAN": [42.0, 42.0, 42.0, -11.3, 11.3, 11.3]}, "relaxation_volume_Å3": {"HSE06": 14.3, "DD-r²SCAN": 14.6, "r²SCAN": 14.9}, "relaxation_volume_with_the_Fermi_level_at_the_conduction_band_Å3": {"HSE06": 15.2, "DD-r²SCAN": 15.5, "r²SCAN": 15.7}, "slopes_of_the_formation_energy": {"meV_per_%_of_biaxial_strain": {"(0 0 1), (0 1 0), (1 0 0)": {"HSE06": -740, "DD-r²SCAN": -762, "r²SCAN": -750}}, "meV_per_%_of_strain_under_uniaxial_stress": {"[1 1 0], [1 0 1], [0 1 -1]": {"HSE06": -483, "DD-r²SCAN": -495, "r²SCAN": -485}, "[1 -1 0], [1 0 -1], [0 1 1]": {"HSE06": -250, "DD-r²SCAN": -260, "r²SCAN": -255}}}}, {"charge": 0, "net_spin_μB": 1, "structure_in_HSE06": {"point_group_within_0.04_Å": "-42m", "in_words": "One Nb has 4 C at 1.88 Å and 12 C at 2.56 to 2.59 Å, and lies on a site of C, which in the perfect crystal has 4 neighbours at a mean 1.53 Å. The host's other largest moves are C by 0.35 Å, C by 0.35 Å, C by 0.35 Å and C by 0.35 Å. The largest moments, in μB, are 0.65 on Nb.", "nearest_atoms_Å": ["Nb 0.00 0.00 0.00", "C 1.08 -1.08 -1.10", "C -1.08 1.08 -1.10", "C -1.08 -1.08 1.10", "C 1.08 1.08 1.10", "C 1.81 -1.81 -0.02", "C -1.81 -1.81 0.02", "C 1.81 1.81 0.02", "C -1.81 1.81 -0.02", "C -1.83 -0.02 1.84", "C 0.02 1.83 1.84", "C 0.02 -1.83 -1.84", "C 1.83 -0.02 -1.84", "C -0.02 1.82 -1.84", "C -1.82 0.02 -1.84", "C -0.02 -1.83 1.84", "C 1.83 0.02 1.84"]}, "Bader_charges_and_volumes_in_HSE06": "Nb +1.64 e and 9.7 Å³", "elastic_dipole_eV": {"HSE06": [40.8, 40.8, 50.9, 0.0, 0.0, 0.0], "DD-r²SCAN": [41.5, 41.5, 51.4, 0.0, 0.0, 0.0], "r²SCAN": [40.3, 40.3, 50.3, 0.0, 0.0, 0.0]}, "relaxation_volume_Å3": {"HSE06": 15.0, "DD-r²SCAN": 15.3, "r²SCAN": 15.5}, "slopes_of_the_formation_energy": {"meV_per_%_of_biaxial_strain": {"(0 0 1)": {"HSE06": -693, "DD-r²SCAN": -717, "r²SCAN": -699}, "(0 1 0), (1 0 0)": {"HSE06": -819, "DD-r²SCAN": -838, "r²SCAN": -820}}, "meV_per_%_of_strain_under_uniaxial_stress": {"[1 1 0], [1 -1 0]": {"HSE06": -343, "DD-r²SCAN": -355, "r²SCAN": -345}, "[1 0 -1], [0 1 1], [1 0 1], [0 1 -1]": {"HSE06": -405, "DD-r²SCAN": -415, "r²SCAN": -404}}}}, {"charge": -1, "net_spin_μB": 2, "structure_in_HSE06": {"point_group_within_0.04_Å": "-43m", "in_words": "One Nb has 4 C at 1.89 Å and 12 C at 2.58 Å, and lies on a site of C, which in the perfect crystal has 4 neighbours at a mean 1.53 Å. The host's other largest moves are C by 0.36 Å, C by 0.36 Å, C by 0.36 Å and C by 0.36 Å. The largest moments, in μB, are 1.23 on Nb.", "nearest_atoms_Å": ["Nb 0.00 0.00 0.00", "C 1.09 -1.09 -1.09", "C -1.09 1.09 -1.09", "C -1.09 -1.09 1.09", "C 1.09 1.09 1.09", "C -1.82 -0.03 1.82", "C 0.03 1.82 1.82", "C 0.03 -1.82 -1.82", "C 1.82 -0.03 -1.82", "C -0.03 1.82 -1.82", "C -1.82 0.03 -1.82", "C 1.82 -1.82 -0.03", "C -1.82 -1.82 0.03", "C -0.03 -1.82 1.82", "C 1.82 1.82 0.03", "C 1.82 0.03 1.82", "C -1.82 1.82 -0.03"]}, "Bader_charges_and_volumes_in_HSE06": "Nb +1.35 e and 10.2 Å³", "elastic_dipole_eV": {"HSE06": [45.0, 45.0, 45.0, 0.0, 0.0, 0.0], "DD-r²SCAN": [45.7, 45.7, 45.7, 0.0, 0.0, 0.0], "r²SCAN": [44.5, 44.5, 44.5, 0.0, 0.0, 0.0]}, "relaxation_volume_Å3": {"HSE06": 15.3, "DD-r²SCAN": 15.6, "r²SCAN": 15.8}, "relaxation_volume_with_the_Fermi_level_at_the_conduction_band_Å3": {"HSE06": 14.5, "DD-r²SCAN": 14.7, "r²SCAN": 15.0}, "slopes_of_the_formation_energy": {"meV_per_%_of_biaxial_strain": {"(0 0 1), (0 1 0), (1 0 0)": {"HSE06": -792, "DD-r²SCAN": -813, "r²SCAN": -794}}, "meV_per_%_of_strain_under_uniaxial_stress": {"[1 1 0], [1 -1 0], [1 0 -1], [0 1 1], [1 0 1], [0 1 -1]": {"HSE06": -392, "DD-r²SCAN": -403, "r²SCAN": -392}}}}], "levels": [{"transition": "(+1/0)", "above_the_valence_band_eV": {"HSE06": 2.49, "DD-r²SCAN": 2.54, "r²SCAN": 1.93}, "growth_of_its_distance_from_the_valence_band_meV_per_GPa": {"HSE06": 4, "DD-r²SCAN": 4, "r²SCAN": 4}, "growth_of_its_distance_from_the_conduction_band_meV_per_GPa": {"HSE06": 1, "DD-r²SCAN": 1, "r²SCAN": 1}}, {"transition": "(0/-1)", "above_the_valence_band_eV": {"HSE06": 3.69, "DD-r²SCAN": 3.75, "r²SCAN": 3.08}, "growth_of_its_distance_from_the_valence_band_meV_per_GPa": {"HSE06": 2, "DD-r²SCAN": 2, "r²SCAN": 2}, "growth_of_its_distance_from_the_conduction_band_meV_per_GPa": {"HSE06": 3, "DD-r²SCAN": 4, "r²SCAN": 3}}], "agreement_of_the_methods": "Each of the defect's volumes and slopes has 3 methods. Of the 15 that aren't close to zero, they agree on every sign, and their range is a median 3% of the largest size. They agree on the order of the charges' volumes.", "series_in_HSE06": {"hydrostatic_pressure": {"volume_change_%": [-1.5, 0.0, 1.5], "pressure_GPa": [7.27, 0.0, -6.85], "band_gap_eV": [5.365, 5.327, 5.29], "charge_+1": {"change_in_formation_energy_meV": [638, 0, -622], "the_same_at_the_conduction_band_meV": [676, 0, -660], "mean_distance_from_Nb_to_its_3_nearest_C_Å": [1.827, 1.833, 1.84]}, "charge_0": {"change_in_formation_energy_meV": [670, 0, -655], "mean_distance_from_Nb_to_its_4_nearest_C_Å": [1.877, 1.884, 1.891]}, "charge_-1": {"change_in_formation_energy_meV": [684, 0, -670], "mean_distance_from_Nb_to_its_4_nearest_C_Å": [1.885, 1.892, 1.899]}, "(+1/0)_above_the_valence_band_eV": [2.52, 2.488, 2.455], "(0/-1)_above_the_valence_band_eV": [3.702, 3.688, 3.674]}, "biaxial_strain_on_(0 0 1)_unless_another_is_named": {"strain_%": [-2.0, -1.0, 0.0, 1.0, 2.0], "stress_GPa": [-26.75, -12.89, 0.0, 11.97, 23.08], "volume_change_per_unit_strain": 1.76, "band_gap_eV": [5.068, 5.2, 5.327, 4.951, 4.59], "rise_of_the_valence_top_beyond_its_mean_slope_meV": [146, 69, 0, 130, 254], "what_spin–orbit_coupling_would_add_to_that_rise_meV": [0, 0, 0, -5, -5], "charge_+1": {"change_in_formation_energy_meV": [1634, 811, 0, -607, -1214], "the_same_at_the_conduction_band_meV": [1375, 684, 0, -983, -1951], "mean_distance_from_Nb_to_its_3_nearest_C_Å": [1.818, 1.826, 1.833, 1.841, 1.849]}, "charge_0": {"plane": ["(0 0 1)", "(0 0 1)", null, "(0 1 0)", "(0 1 0)"], "change_in_formation_energy_meV": [1350, 684, 0, -829, -1660], "mean_distance_from_Nb_to_its_4_nearest_C_Å": [1.866, 1.875, 1.884, 1.892, 1.9]}, "charge_-1": {"change_in_formation_energy_meV": [1452, 727, 0, -920, -1827], "mean_distance_from_Nb_to_its_4_nearest_C_Å": [1.876, 1.884, 1.892, 1.9, 1.909]}, "(+1/0)_above_the_valence_band_eV": [2.204, 2.361, 2.488, 2.266, 2.043], "(0/-1)_above_the_valence_band_eV": [3.79, 3.731, 3.688, 3.597, 3.521]}, "uniaxial_stress_along_[1 1 0]_unless_another_is_named": {"strain_%": [-1.0, 0.0, 1.0], "stress_GPa": [-12.67, 0.0, 11.93], "volume_change_per_unit_strain": 0.87, "band_gap_eV": [5.246, 5.327, 5.129], "rise_of_the_valence_top_beyond_its_mean_slope_meV": [52, 0, 63], "what_spin–orbit_coupling_would_add_to_that_rise_meV": [-4, 0, -4], "charge_+1": {"direction": ["[1 -1 0]", null, "[1 1 0]"], "change_in_formation_energy_meV": [296, 0, -416], "the_same_at_the_conduction_band_meV": [215, 0, -614], "mean_distance_from_Nb_to_its_3_nearest_C_Å": [1.832, 1.833, 1.839]}, "charge_0": {"direction": ["[1 1 0]", null, "[1 0 -1]"], "change_in_formation_energy_meV": [299, 0, -413], "mean_distance_from_Nb_to_its_4_nearest_C_Å": [1.88, 1.884, 1.888]}, "charge_-1": {"change_in_formation_energy_meV": [335, 0, -459], "mean_distance_from_Nb_to_its_4_nearest_C_Å": [1.888, 1.892, 1.896]}, "(+1/0)_above_the_valence_band_eV": [2.492, 2.488, 2.491], "(0/-1)_above_the_valence_band_eV": [3.724, 3.688, 3.642]}}, "run_times": ["HSE06 relaxation and search for lower states of the perfect supercell, in the DFT code (256 atoms): 571 s on 8 vCPUs (AMD EPYC).", "HSE06 relaxation and search for lower states, in the DFT code, 3 runs (256 atoms): 24 to 40 s each on one H100.", "HSE06 relaxations and searches for lower states under strain of the perfect supercell, in the DFT code, 3 runs (256 atoms): 35 to 52 s each on one H200.", "HSE06 relaxations and searches for lower states under strain of the perfect supercell, in the DFT code, 3 runs (256 atoms): 32 to 60 s each on one H100.", "HSE06 relaxations and searches for lower states under strain, in the DFT code, 3 runs (256 atoms): 133 to 321 s each on one H100.", "DD-r²SCAN relaxation and search for lower states of the perfect supercell, in the DFT code (256 atoms): 37 s on one H200.", "DD-r²SCAN relaxation and search for lower states, in the DFT code, 3 runs (256 atoms): 32 to 66 s each on one H100.", "r²SCAN relaxation and search for lower states of the perfect supercell, in the DFT code (256 atoms): 114 s on 8 vCPUs (AMD EPYC).", "r²SCAN relaxation and search for lower states, in the DFT code, 3 runs (256 atoms): 150 to 471 s each on 8 vCPUs (AMD EPYC, Intel Xeon)."]}